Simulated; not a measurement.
{"property": "wetting of a surface by a metal: the energies of its first pseudomorphic layers", "metal": "Re", "substrate": "bare TaC(100)", "series": ["Whole layers on bare TaC(100), by the metal", "Whole layers of Re, by the substrate"], "slab": "The slab was cut from the bulk crystal, with 8 atomic layers. The lowest 2 are held at the bulk's places. Its cell has 16 atoms. ", "method": "Plane-wave PAW DFT, with a dipole correction, a 15×15 k-mesh and 0.15 eV of Gaussian smearing, from which the energies are extrapolated to none. r²SCAN+rVV10 (cutoff 450 eV) chose the structures. PBEsol (420 eV), rev-vdW-DF2 (420 eV) and RPBE (420 eV) relaxed those again wherever they give a value, with no wider search. All are on r²SCAN+rVV10's lattice. In the DFT code each final energy had a search for lower electronic states with collinear spins, which doesn't try every magnetic order. There is no spin–orbit, zero-point or thermal term, and no vibrations were calculated. The free atom is in each method's lowest state, which needn't be the real atom's.", "search": "Each layer has one atom in the face's smallest cell. It was relaxed from several symmetric places on each of the lowest stacks so far. Each method then relaxed the best again from a shifted start with no symmetry, while the other places may be saddles. The face's smallest cell allows nothing with a longer period, such as a slightly denser or looser layer, a dislocation, a ripple, or an alloy or antiferromagnetic order within a layer, any of which could lie lower. The clean face is unreconstructed too, which favours wetting where the real one reconstructs.", "definitions": "A layer's energy is the best stack's with it less the best without it, for each atom, over the unstrained bulk metal. If the first is negative, a whole layer is lower than large islands on this bare surface, so the metal wets it in equilibrium. If it's positive, this pseudomorphic layer alone doesn't wet.", "known_errors": "This method missed our own mark against measurements. In r²SCAN+rVV10 the first layer's sign gave the observed growth in 29 of 35 pairs, and wrongly said 'wets' in 1 and 'does not wet' in 5, while guessing that metals alone are wetted gets 29. Most of the latter misses are cobalt's. Real growth needn't be in equilibrium, and no nitride or carbide was among those pairs. On twelve of their own faces, metals' layers, which should be zero, were within 0.04 eV of it (about 1% of their cohesive energies). The smallest cell can hold a layer that isn't stable. ", "layers'_energies_over_the_bulk_metal_eV": {"layer 1": {"r²SCAN+rVV10": 1.98, "PBEsol": 1.9, "rev-vdW-DF2": 1.8, "RPBE": 1.82}, "layer 2": {"r²SCAN+rVV10": -0.54, "PBEsol": -0.51, "rev-vdW-DF2": -0.49, "RPBE": -0.5}, "layer 3": {"r²SCAN+rVV10": 0.33, "PBEsol": 0.41, "rev-vdW-DF2": 0.38, "RPBE": 0.33}}, "agreement_on_the_sign": {"layer 1": "all 4 methods agree", "layer 2": "all 4 methods agree", "layer 3": "all 4 methods agree"}, "first_layer's_change_of_the_surface_energy_J_per_m2": {"r²SCAN+rVV10": 3.2, "PBEsol": 3.08, "rev-vdW-DF2": 2.9, "RPBE": 2.94}, "first_layer's_binding_against_free_atoms_eV": {"r²SCAN+rVV10": 5.98, "PBEsol": 6.88, "rev-vdW-DF2": 6.29, "RPBE": 5.22}, "free_atom's_unpaired_electrons": {"r²SCAN+rVV10": 5.0, "PBEsol": 5.0, "rev-vdW-DF2": 5.0, "RPBE": 5.0}, "bulk_metal_cohesive_energy_eV": {"r²SCAN+rVV10": 7.96, "PBEsol": 8.79, "rev-vdW-DF2": 8.08, "RPBE": 7.04}, "in_r²SCAN+rVV10": {"surface_cell_ang": [[2.62, -1.747], [1.747, 2.62]], "bulk_metal": "hcp, with a = 2.752 Å and c = 4.453 Å", "principal_strains_of_the_layers_percent": {"against bcc (100) at the same volume per atom": [2.3, 2.3]}, "clean_slab": {"work_function_eV": 3.68}, "with 1 layer": {"neighbours_beneath_from_the_first_layer_up": ["1 C at 1.92 Å, and straight above C at a depth of 1.92 Å"], "top_layer's_other_places_over_this_one_eV": {"2 C at 2.20 Å": 1.25, "1 Ta at 2.64 Å, and straight above Ta at a depth of 2.64 Å": 2.81}, "bader_charges_from_the_first_layer_up_e": [-0.11], "Hirshfeld_moments_from_the_first_layer_up_muB": [0.0], "top_layer's_d_band_centre_within_-10_to_8_eV_of_the_Fermi_level_eV": -0.48, "work_function_eV": 4.22, "atoms_ang": ["Ta 0.000 0.000 2.000", "C 2.184 0.437 2.000", "C 0.000 0.000 4.227", "Ta 2.184 0.437 4.227", "Ta 0.000 0.000 6.432", "C 2.184 0.437 6.457", "C 0.000 0.000 8.646", "Ta 2.184 0.437 8.708", "Ta 0.000 0.000 10.889", "C 2.184 0.437 10.895", "C 0.000 0.000 13.132", "Ta 2.184 0.437 13.075", "Ta 0.000 0.000 15.371", "C 2.184 0.437 15.347", "Ta 2.184 0.437 17.604", "C 0.000 0.000 17.490", "Re 0.000 0.000 19.411"]}, "with 2 layers": {"neighbours_beneath_from_the_first_layer_up": ["1 C at 2.07 Å, and straight above C at a depth of 2.07 Å", "4 Re at 2.56 Å, and straight above Ta at a depth of 3.29 Å"], "bader_charges_from_the_first_layer_up_e": [0.12, -0.15], "Hirshfeld_moments_from_the_first_layer_up_muB": [0.0, 0.0], "top_layer's_d_band_centre_within_-10_to_8_eV_of_the_Fermi_level_eV": -0.94, "work_function_eV": 4.51, "atoms_ang": ["Ta 0.000 0.000 2.000", "C 2.184 0.437 2.000", "C 0.000 0.000 4.227", "Ta 2.184 0.437 4.227", "Ta 0.000 0.000 6.429", "C 2.184 0.437 6.456", "C 0.000 0.000 8.649", "Ta 2.184 0.437 8.695", "Ta 0.000 0.000 10.896", "C 2.184 0.437 10.885", "C 0.000 0.000 13.126", "Ta 2.184 0.437 13.073", "Ta 0.000 0.000 15.324", "C 2.184 0.437 15.341", "Ta 2.184 0.437 17.540", "C 0.000 0.000 17.496", "Re 0.000 0.000 19.564", "Re 2.184 0.437 20.826"]}, "with 3 layers": {"neighbours_beneath_from_the_first_layer_up": ["1 C at 2.03 Å, and straight above C at a depth of 2.03 Å", "4 Re at 2.78 Å, and straight above Ta at a depth of 3.56 Å", "4 Re at 2.55 Å and 1 Re at 2.90 Å, and straight above Re at a depth of 2.90 Å"], "bader_charges_from_the_first_layer_up_e": [-0.06, 0.15, -0.17], "Hirshfeld_moments_from_the_first_layer_up_muB": [0.0, 0.0, 0.0], "top_layer's_d_band_centre_within_-10_to_8_eV_of_the_Fermi_level_eV": -0.93, "work_function_eV": 4.27, "atoms_ang": ["Ta 0.000 0.000 2.000", "C 2.184 0.437 2.000", "C 0.000 0.000 4.227", "Ta 2.184 0.437 4.227", "Ta 0.000 0.000 6.427", "C 2.184 0.437 6.456", "C 0.000 0.000 8.643", "Ta 2.184 0.437 8.701", "Ta 0.000 0.000 10.893", "C 2.184 0.437 10.885", "C 0.000 0.000 13.130", "Ta 2.184 0.437 13.060", "Ta 0.000 0.000 15.350", "C 2.184 0.436 15.351", "Ta 2.184 0.436 17.594", "C 0.000 0.000 17.469", "Re 0.000 0.000 19.498", "Re 2.184 0.436 21.155", "Re 4.367 0.873 22.402"]}}, "run_times": ["r²SCAN+rVV10 relaxation of a clean slab (16 atoms): 367 s on 16 vCPUs (Intel Xeon).", "r²SCAN+rVV10 relaxation of whole layers, with the search for lower states, in the DFT code, 8 runs (17 to 19 atoms): 138 to 1,001 s each on 16 vCPUs (AMD EPYC, Intel Xeon).", "r²SCAN+rVV10 relaxation of whole layers from a shifted start, with no symmetry, in the DFT code, 7 runs (17 to 19 atoms): 78 to 258 s each on 16 vCPUs (AMD EPYC, Intel Xeon).", "PBEsol relaxation of a clean slab (16 atoms): 26 s on 16 vCPUs (Intel Xeon).", "PBEsol relaxation of whole layers, with the search for lower states, in the DFT code, 3 runs (17 to 19 atoms): 113 to 177 s each on 16 vCPUs (AMD EPYC).", "PBEsol relaxation of whole layers from a shifted start, with no symmetry, in the DFT code, 3 runs (17 to 19 atoms): 48 to 134 s each on 16 vCPUs (AMD EPYC, Intel Xeon).", "rev-vdW-DF2 relaxation of a clean slab (16 atoms): 38 s on 16 vCPUs (Intel Xeon).", "rev-vdW-DF2 relaxation of whole layers, with the search for lower states, in the DFT code, 3 runs (17 to 19 atoms): 99 to 267 s each on 16 vCPUs (AMD EPYC, Intel Xeon).", "rev-vdW-DF2 relaxation of whole layers from a shifted start, with no symmetry, in the DFT code, 3 runs (17 to 19 atoms): 57 to 116 s each on 16 vCPUs (AMD EPYC, Intel Xeon).", "RPBE relaxation of a clean slab (16 atoms): 18 s on 16 vCPUs (AMD EPYC).", "RPBE relaxation of whole layers, with the search for lower states, in the DFT code, 3 runs (17 to 19 atoms): 59 to 210 s each on 16 vCPUs (AMD EPYC).", "RPBE relaxation of whole layers from a shifted start, with no symmetry, in the DFT code, 3 runs (17 to 19 atoms): 55 to 187 s each on 16 vCPUs (AMD EPYC, Intel Xeon).", "r²SCAN+rVV10 single point of a clean slab, with the search for lower states, in the DFT code (16 atoms): 154 s on 16 vCPUs (AMD EPYC).", "r²SCAN+rVV10 states of a free atom in the DFT code (1 atoms): 34 s on 8 vCPUs (AMD EPYC).", "r²SCAN+rVV10 relaxation of a bulk metal in the DFT code (2 atoms): 15 s on 8 vCPUs (AMD EPYC).", "PBEsol single point of a clean slab, with the search for lower states, in the DFT code (16 atoms): 288 s on 16 vCPUs (Intel Xeon).", "PBEsol states of a free atom in the DFT code (1 atoms): 11 s on 8 vCPUs (AMD EPYC).", "PBEsol relaxation of a bulk metal in the DFT code (2 atoms): 9 s on 8 vCPUs (AMD EPYC).", "rev-vdW-DF2 single point of a clean slab, with the search for lower states, in the DFT code (16 atoms): 115 s on 16 vCPUs (AMD EPYC).", "rev-vdW-DF2 states of a free atom in the DFT code (1 atoms): 17 s on 8 vCPUs (AMD EPYC).", "rev-vdW-DF2 relaxation of a bulk metal in the DFT code (2 atoms): 11 s on 8 vCPUs (AMD EPYC).", "RPBE single point of a clean slab, with the search for lower states, in the DFT code (16 atoms): 131 s on 16 vCPUs (AMD EPYC).", "RPBE states of a free atom in the DFT code (1 atoms): 10 s on 8 vCPUs (AMD EPYC).", "RPBE relaxation of a bulk metal in the DFT code (2 atoms): 8 s on 8 vCPUs (AMD EPYC)."]}